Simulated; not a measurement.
{"formula": "Hf2Rh5Al", "space_group": "Pbam", "property": "orbital make-up of the electronic states", "method": {"name": "r²SCAN, with Löwdin's projections of the states", "program": "our DFT code", "known_error": "In our tests on 61 crystals, our DFT code and VASP agreed within 0.05 eV on a centre and 1 point on a share nine times in ten, but another choice of orbitals often changes a share by 10 to 60% of itself, and typically moves a centre by 0.1 eV, or by 0.3 for an early metal's d and 0.7 for a metal's p."}, "notes": ["Our DFT code projects the states on free atoms' orbitals, made orthogonal by Löwdin's method, and our own script averages over energy, so counts and shares are approximate.", "A shell's centre is the mean energy of the middle 80% of its filled states, over all its element's atoms, and its marks are the means around their 10% and 90% points. Its count includes its share of the bonds, so a formally empty shell has one too.", "Energies are from the Fermi level, and states are counted down to −12 eV, or −17 for Hf 5d and Al 3p. A shell may have gaps between its marks, so its centre is a mean and needn't be a level. Weight in a distant band can pull a mark far out, and the centre too.", "Densities of states are of both spins, and are converged to about 5%, except beside narrow peaks and in dips. Those at the Fermi level are averaged over about 0.1 eV, so beside a steep edge they take in its tail.", "The rest of the states lies in shells that aren't named, such as most elements' outer s, or in no orbital, as between the atoms. Most metals' empty p shells aren't projected on, so their neighbours' counts and shares take in part of that weight.", "These states are calculated without spin–orbit coupling, which would split Hf 5d."], "values": {"filled_shells": {"Hf 5d": {"electrons_per_atom": 2.8, "centre_eV": -3.11, "lower_mark_eV": -5.1, "upper_mark_eV": -0.9}, "Rh 4d": {"electrons_per_atom": 8.3, "centre_eV": -2.64, "lower_mark_eV": -4.6, "upper_mark_eV": -0.9}, "Al 3p": {"electrons_per_atom": 2.2, "centre_eV": -3.33, "lower_mark_eV": -5.5, "upper_mark_eV": -0.7}}, "states_at_the_fermi_level_per_eV_per_atom": 0.53, "mean_states_per_eV_per_atom_in_ranges_from_the_fermi_level": {"−1.5 to 0 eV": 0.98, "−0.3 to 0 eV": 0.57, "0 to 0.3 eV": 0.47, "0 to 1.5 eV": 0.23}, "shares_at_the_fermi_level_percent": {"Rh 4d": 75, "Hf 5d": 10, "Al 3p": 5, "the rest": 10}, "states_at_the_fermi_level_per_eV_per_atom_of_its_element": {"Hf 5d": 0.21, "Rh 4d": 0.64, "Al 3p": 0.21}}, "structure": {"cell": {"a": 5.481, "b": 10.814, "c": 4.069}, "sites": [["Hf", "4g", 0.1802, 0.1394, 0], ["Rh", "2b", 0, 0, 0.5], ["Rh", "4g", 0.1864, 0.3923, 0], ["Rh", "4h", 0.0704, 0.7449, 0.5], ["Al", "2d", 0, 0.5, 0.5]], "relaxed_in": "r²SCAN", "starting_structure": "a guess, made by putting other elements into another crystal's structure, and relaxing or resizing it with learned potentials"}, "ground_state": {"method": "r²SCAN", "program": "our DFT code", "energy_above_hull_meV_per_atom": 0, "magnetic_order": "none"}, "notes_on_the_results": {"notes": ["Within 1.5 eV of the Fermi level the density of states, per eV and atom and averaged over about 0.1 eV, is highest (1.34) at the lower end of that range. Within 1.5 eV of the Fermi level it is lowest (0.066) at +1.05 eV."]}, "run_times": {"this_property": ["Our DFT code, r²SCAN single point with density of states (16 atoms, 252 k-points, 1,152-point k-mesh for the density of states): 88 s on 16 vCPUs (Intel Xeon)."]}}